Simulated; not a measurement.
{"series": "The cleavage of fcc Cu, with Pd on Cu sites, 1 in 4 cells", "what_changes": "the plane", "about": "These values are gathered from the members' own records, and the series may have further members that aren't given here. A pair of members is compared in the methods that have both. The methods disagree on it if two put it in opposite orders, each by more than any stated margin, and it's otherwise too close to tell if one is within that margin. Signs are counted likewise. A percentage is null where the mean size is within the margin. Agreement between methods doesn't show that they're right.", "quantities": [{"quantity": "the change in the relaxed work of separation, in eV for each guest", "methods_and_checks": ["The work of separation is the energy to part the crystal at a cut, per unit area, and so is the sum of the two new faces' energies. The rigid one moves the two sides apart with no atom relaxed, and the traction is its slope with the opening. The relaxed work's change for each guest is the guest's energy on the new face less that in the crystal, which is the segregation energy in Rice and Wang's theory of embrittlement. A negative one weakens the crystal. The number of guests is fixed, as in a fast fracture, and every cell is neutral. r²SCAN relaxed a member in VASP 6.6.1 (a patched build), and any other functional is a single point on its structures, strained to its own lattice but for HSE06 and r²SCAN+rVV10. On the cases calculated so far, the main method missed its check against published measurements, most of them taken from abstracts or at second hand: against solutes' measured enthalpies of segregation to elements' surfaces, the sign was right in 63 of 69. The size was off by 85% (0.33 eV) at the median of 30, and typically 1.7 times the measured one, and the order was right in 87% of the pairs whose measurements differ by over 30%."], "members": [{"member": "(1 1 1)", "r2SCAN": -0.14, "PBEsol": -0.09, "RPBE": -0.08, "r2SCAN+rVV10": -0.12}, {"member": "(1 0 0)", "r2SCAN": -0.1, "PBEsol": -0.03, "RPBE": -0.03, "r2SCAN+rVV10": -0.09}], "agreement": {"margin": 0.03, "all methods": {"on_each_member's_sign": {"agree": 1, "disagree": 0, "too_close_to_tell": 1}, "on_each_pair's_order": {"agree": 0, "disagree": 0, "too_close_to_tell": 1}}, "PBEsol against r2SCAN": {"on_each_member's_sign": {"agree": 1, "disagree": 0, "too_close_to_tell": 1}, "on_each_pair's_order": {"agree": 1, "disagree": 0}, "mean_difference": 0.06, "mean_absolute_difference_as_percent_of_the_mean_size": 50.0, "mean_absolute_difference_in_changes_between_members_as_percent_of_their_mean_size": 50.0}, "RPBE against r2SCAN": {"on_each_member's_sign": {"agree": 1, "disagree": 0, "too_close_to_tell": 1}, "on_each_pair's_order": {"agree": 1, "disagree": 0}, "mean_difference": 0.065, "mean_absolute_difference_as_percent_of_the_mean_size": 54.2, "mean_absolute_difference_in_changes_between_members_as_percent_of_their_mean_size": 25.0}, "r2SCAN+rVV10 against r2SCAN": {"on_each_member's_sign": {"agree": 2, "disagree": 0}, "on_each_pair's_order": {"agree": 0, "disagree": 0, "too_close_to_tell": 1}, "mean_difference": 0.015, "mean_absolute_difference_as_percent_of_the_mean_size": 12.5, "mean_absolute_difference_in_changes_between_members_as_percent_of_their_mean_size": 25.0}}}, {"quantity": "the change in the peak of the rigid traction, in per cent", "methods_and_checks": ["The work of separation is the energy to part the crystal at a cut, per unit area, and so is the sum of the two new faces' energies. The rigid one moves the two sides apart with no atom relaxed, and the traction is its slope with the opening. The relaxed work's change for each guest is the guest's energy on the new face less that in the crystal, which is the segregation energy in Rice and Wang's theory of embrittlement. A negative one weakens the crystal. The number of guests is fixed, as in a fast fracture, and every cell is neutral. r²SCAN relaxed a member in VASP 6.6.1 (a patched build), and any other functional is a single point on its structures, strained to its own lattice but for HSE06 and r²SCAN+rVV10. On the cases calculated so far, the main method missed its check against published measurements, most of them taken from abstracts or at second hand: against solutes' measured enthalpies of segregation to elements' surfaces, the sign was right in 63 of 69. The size was off by 85% (0.33 eV) at the median of 30, and typically 1.7 times the measured one, and the order was right in 87% of the pairs whose measurements differ by over 30%."], "members": [{"member": "(1 1 1)", "r2SCAN": -2.5, "PBEsol": 0.1, "RPBE": 0.4, "r2SCAN+rVV10": -1.8}, {"member": "(1 0 0)", "r2SCAN": 0.5, "PBEsol": 2.0, "RPBE": 2.0, "r2SCAN+rVV10": 1.1}], "agreement": {"margin": 1.0, "all methods": {"on_each_member's_sign": {"agree": 0, "disagree": 0, "too_close_to_tell": 2}, "on_each_pair's_order": {"agree": 1, "disagree": 0}}, "PBEsol against r2SCAN": {"on_each_member's_sign": {"agree": 0, "disagree": 0, "too_close_to_tell": 2}, "on_each_pair's_order": {"agree": 1, "disagree": 0}, "mean_difference": 2.05, "mean_absolute_difference_as_percent_of_the_mean_size": 136.7, "mean_absolute_difference_in_changes_between_members_as_percent_of_their_mean_size": 36.7}, "RPBE against r2SCAN": {"on_each_member's_sign": {"agree": 0, "disagree": 0, "too_close_to_tell": 2}, "on_each_pair's_order": {"agree": 1, "disagree": 0}, "mean_difference": 2.2, "mean_absolute_difference_as_percent_of_the_mean_size": 146.7, "mean_absolute_difference_in_changes_between_members_as_percent_of_their_mean_size": 46.7}, "r2SCAN+rVV10 against r2SCAN": {"on_each_member's_sign": {"agree": 1, "disagree": 0, "too_close_to_tell": 1}, "on_each_pair's_order": {"agree": 1, "disagree": 0}, "mean_difference": 0.65, "mean_absolute_difference_as_percent_of_the_mean_size": 43.3, "mean_absolute_difference_in_changes_between_members_as_percent_of_their_mean_size": 3.3}}}]}